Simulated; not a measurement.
{"stack": "amorphous HfO₂ on monolayer WSe₂", "model": "The clean cell has 210 atoms and is 13.2 × 11.4 Å in the plane. It repeats 6 Å of monolayer WSe₂ and 14 Å of amorphous HfO₂, with no vacuum. The periodic stack alternates unstrained monolayer WSe₂ with amorphous HfO₂, whose outermost O atoms are 12 Å apart, across van der Waals gaps. Two Se atoms have weak bonds, of 3.2 and 3.3 Å, to exposed Hf. The oxide's faces have 2.7 hydroxyl groups per nm². The oxide was melted and quenched alone, between flat walls, on the learned potential NEP89, and then annealed on the learned potential PET-MAD, while a restraint kept the film from polarising along the normal. This one was chosen from 8 that r²SCAN+rVV10 relaxed, by their energies, gaps, built-in fields and odd coordinations. r²SCAN+rVV10 aged it by keeping whichever of 126 local disturbances lowered it, and relaxed its atoms and its period. It is one model of many possible local structures.", "method": "Plane-wave PAW DFT, with waves that fade out about a cutoff of 510 eV and end at 561, the one k-point (¼, ¼, ¼) and 0.01 eV of Gaussian smearing. The meta-GGA r²SCAN and the screened hybrid HSE06 each relaxed all the atoms, at a fixed lattice. In this stack r²SCAN has rVV10 and HSE06 has D3(BJ), and the others have no dispersion. A layer's band edges are calculated apart, in the same functional on a k-mesh, and lined up by the potential at its inner atoms. They are the bulk material's, and lack a thin layer's confinement, though a monolayer's are those of the lone sheet. A crystal's have r²SCAN's shift from spin–orbit coupling, which nothing else has, and a glass's lie in the tails of its bands. The edges of WSe₂ are its lone monolayer's, over the whole zone and with r²SCAN's shift from spin–orbit coupling. The edges of amorphous HfO₂ are the mean highest filled and lowest empty levels of 6 bulk cells of about 110 atoms. They lie in its bands' tails, lack spin–orbit coupling, and in HSE06 scatter by 0.10 and 0.05 eV. Learned potentials quenched those cells, which were picked from more for a low energy and a wide gap, and DFT relaxed them.", "known_errors": "Against 36 measured valence offsets at insulators, HSE06 was 0.73 eV off on average (36% of their size), mostly too low. That missed our marks, but beat predicting no change between like cases. Against 21 measured barriers for electrons, counted from either edge of the channel, HSE06 was 0.62 eV off on average (19% of their size). That missed our marks, but beat predicting no change between like cases. Laboratories differ by over 1 eV on several of these pairs, and many samples have an interlayer that these stacks lack. So small an interface with a glass has a dipole of its own: over the unstrained models of SiO₂ on Si(001), HSE06's barrier for holes runs from 3.4 to 4.1 eV, a range of 18%.", "band_offsets": [{"at": "interface 1, monolayer WSe₂ under amorphous HfO₂", "from": "monolayer WSe₂", "into": "amorphous HfO₂", "barrier for holes, eV": {"HSE06": 2.36, "HISS": 2.9, "TASK": 1.87, "r²SCAN": 1.81}, "barrier for electrons, eV": {"HSE06": 1.44, "HISS": 1.64, "TASK": 1.96, "r²SCAN": 1.2}}, {"at": "interface 2, monolayer WSe₂ over amorphous HfO₂", "from": "monolayer WSe₂", "into": "amorphous HfO₂", "barrier for holes, eV": {"HSE06": 2.28, "HISS": 2.8, "TASK": 1.83, "r²SCAN": 1.77}, "barrier for electrons, eV": {"HSE06": 1.52, "HISS": 1.74, "TASK": 2.0, "r²SCAN": 1.23}}], "layers": [{"material": "monolayer WSe₂", "heights_angstrom": [0.0, 6.5], "monolayer_gap_eV": {"HSE06": 1.75, "HISS": 1.82, "TASK": 1.49, "r²SCAN": 1.41}, "HSE06's slope of an electron's energy along z, eV/nm, by a fit that is drawn towards zero where the sites scatter": 0.03}, {"material": "amorphous HfO₂", "heights_angstrom": [6.5, 20.1], "bulk_gap_eV": {"HSE06": 5.55, "HISS": 6.36, "TASK": 5.32, "r²SCAN": 4.42}, "HSE06's slope of an electron's energy along z, eV/nm, by a fit that is drawn towards zero where the sites scatter": 0.04}], "this_cell's_own_gap_at_its_k_point_eV": {"HSE06": 2.44, "HISS": 2.53, "TASK": 2.13, "r²SCAN": 2.03}, "structure_in_HSE06": {"lattice_angstrom": [[13.198, 0.0, 0.0], [0.0, 11.43, 0.0], [0.0, 0.0, 20.13]], "symbols": ["W", "Se", "Se", "Se", "Se", "W", "Se", "Se", "W", "Se", "Se", "W", "Se", "Se", "Se", "Se", "W", "Se", "Se", "W", "Se", "Se", "W", "Se", "Se", "W", "Se", "Se", "W", "Se", "Se", "W", "Se", "Se", "W", "Se", "Se", "W", "Se", "Se", "W", "W", "Se", "Se", "W", "Se", "Se", "W", "Hf", "Hf", "Hf", "Hf", "Hf", "Hf", "Hf", "Hf", "Hf", "Hf", "Hf", "Hf", "Hf", "Hf", "Hf", "Hf", "Hf", "Hf", "Hf", "Hf", "Hf", "Hf", "Hf", "Hf", "Hf", "Hf", "Hf", "Hf", "Hf", "Hf", "Hf", "Hf", "Hf", "Hf", "Hf", "Hf", "Hf", "Hf", "Hf", "Hf", "Hf", "Hf", "Hf", "Hf", "Hf", "Hf", "Hf", "Hf", "Hf", "Hf", "O", "O", "O", "O", "O", "O", "O", "O", "O", "O", "O", "O", "O", "O", "O", "O", "O", "O", "O", "O", "O", "O", "O", "O", "O", "O", "O", "O", "O", "O", "O", "O", "O", "O", "O", "O", "O", "O", "O", "O", "O", "O", "O", "O", "O", "O", "O", "O", "O", "O", "O", "O", "O", "O", "O", "O", "O", "O", "O", "O", "O", "O", "O", "O", "O", "O", "O", "O", "O", "O", "O", "O", "O", "O", "O", "O", "O", "O", "O", "O", "O", "O", "O", "O", "O", "O", "O", "O", "O", "O", "O", "O", "O", "O", "O", "O", "O", "O", "O", "O", "O", "O", "O", "O", "H", "H", "H", "H", "H", "H", "H", "H"], "positions_angstrom": [[0.39, 11.15, 3.28], [2.04, 0.67, 4.94], [2.03, 0.67, 1.63], [0.38, 3.55, 4.91], [0.4, 3.53, 1.59], [3.69, 11.17, 3.28], [5.39, 0.71, 4.9], [5.33, 0.7, 1.61], [2.03, 2.57, 3.27], [3.68, 3.54, 4.9], [3.67, 3.51, 1.61], [0.38, 5.44, 3.24], [2.03, 6.39, 4.89], [2.03, 6.4, 1.61], [0.39, 9.24, 4.92], [0.4, 9.26, 1.6], [7.02, 11.18, 3.22], [8.66, 0.71, 4.87], [8.67, 0.68, 1.55], [5.35, 2.61, 3.24], [7.04, 3.56, 4.84], [6.99, 3.53, 1.55], [3.67, 5.43, 3.23], [5.35, 6.41, 4.81], [5.3, 6.4, 1.57], [2.04, 8.31, 3.26], [3.71, 9.25, 4.91], [3.66, 9.29, 1.62], [10.31, 11.17, 3.23], [11.93, 0.69, 4.91], [11.97, 0.68, 1.59], [8.66, 2.59, 3.19], [10.28, 3.55, 4.87], [10.34, 3.53, 1.56], [7.0, 5.45, 3.18], [8.65, 6.39, 4.83], [8.66, 6.42, 1.54], [5.34, 8.33, 3.2], [7.0, 9.26, 4.86], [7.02, 9.28, 1.57], [11.95, 2.58, 3.25], [10.31, 5.44, 3.2], [11.93, 6.39, 4.89], [11.97, 6.39, 1.58], [8.66, 8.32, 3.21], [10.3, 9.25, 4.88], [10.32, 9.27, 1.58], [11.95, 8.29, 3.24], [0.0, 5.01, 14.12], [6.2, 3.39, 17.08], [0.65, 9.64, 9.11], [5.23, 6.06, 11.9], [12.62, 2.62, 11.81], [8.3, 0.77, 16.94], [12.69, 3.17, 8.62], [4.74, 6.48, 18.24], [2.39, 1.89, 9.09], [7.29, 3.32, 11.02], [8.16, 6.43, 18.32], [6.64, 7.54, 15.09], [0.23, 3.21, 16.9], [0.35, 9.4, 15.09], [4.99, 4.71, 8.73], [6.83, 7.48, 9.48], [10.76, 8.92, 17.82], [10.26, 10.01, 14.78], [12.39, 6.14, 17.88], [4.08, 10.48, 9.28], [9.75, 6.49, 15.17], [4.31, 4.34, 14.42], [8.45, 8.74, 12.07], [11.15, 11.1, 11.34], [7.8, 11.22, 9.87], [10.01, 8.24, 9.31], [10.52, 2.38, 14.26], [10.09, 3.71, 17.28], [5.63, 10.74, 15.56], [7.07, 9.43, 18.56], [11.7, 7.64, 12.66], [2.35, 4.34, 11.02], [1.72, 7.72, 12.13], [4.38, 1.27, 12.41], [5.08, 0.5, 18.42], [7.63, 0.51, 13.12], [3.21, 3.12, 18.08], [3.0, 7.52, 9.11], [9.92, 2.01, 9.34], [5.28, 9.36, 12.6], [12.74, 6.69, 9.56], [3.52, 7.28, 15.27], [1.67, 10.97, 11.84], [11.39, 0.57, 17.14], [1.95, 0.16, 17.41], [5.96, 1.73, 8.09], [1.69, 8.01, 17.83], [9.92, 5.18, 10.59], [1.87, 1.53, 14.46], [7.85, 4.22, 13.93], [3.82, 7.8, 12.46], [1.42, 3.77, 18.36], [6.49, 5.47, 10.19], [6.07, 1.13, 16.65], [9.74, 8.06, 13.52], [11.9, 4.11, 18.16], [7.96, 6.87, 16.45], [1.05, 7.67, 8.55], [10.98, 2.5, 7.82], [0.08, 1.19, 17.6], [8.79, 7.03, 10.72], [11.73, 1.33, 10.28], [0.66, 3.1, 14.84], [1.23, 11.24, 15.45], [4.3, 10.76, 11.34], [7.31, 0.05, 18.55], [5.26, 10.1, 19.18], [2.93, 0.16, 13.34], [1.38, 9.95, 18.3], [3.68, 2.47, 13.97], [0.8, 6.62, 18.87], [0.74, 1.22, 12.66], [5.59, 11.28, 13.61], [2.82, 9.39, 8.2], [11.56, 6.07, 11.39], [6.46, 5.14, 18.04], [8.86, 8.38, 18.63], [2.1, 11.4, 9.81], [7.68, 11.37, 15.11], [4.02, 0.96, 8.28], [5.21, 7.1, 16.42], [2.73, 5.58, 14.62], [7.15, 8.92, 13.69], [7.96, 1.35, 8.45], [11.75, 3.69, 13.33], [0.83, 2.91, 10.23], [4.02, 11.08, 16.82], [5.81, 2.9, 9.7], [10.18, 5.82, 17.1], [1.36, 9.47, 13.17], [13.12, 8.01, 11.19], [2.25, 9.03, 10.62], [6.39, 7.84, 11.57], [11.25, 1.22, 12.75], [3.17, 3.8, 9.15], [10.19, 8.34, 15.95], [6.32, 4.43, 12.53], [3.63, 4.96, 19.14], [4.24, 3.96, 16.52], [10.22, 0.63, 15.3], [3.61, 8.09, 18.95], [5.44, 3.43, 7.26], [8.83, 4.35, 12.1], [6.28, 1.89, 12.29], [6.26, 3.87, 15.08], [6.46, 7.49, 18.92], [5.25, 6.31, 14.06], [3.75, 4.69, 12.38], [8.37, 1.44, 11.08], [0.95, 2.09, 7.77], [8.4, 7.72, 7.99], [5.23, 2.58, 18.66], [11.3, 3.64, 10.32], [5.01, 8.53, 9.32], [3.18, 2.13, 11.12], [9.96, 1.67, 18.0], [3.54, 6.09, 7.69], [2.08, 8.59, 15.78], [0.86, 4.2, 12.39], [10.68, 6.38, 9.03], [9.6, 4.24, 15.14], [0.44, 7.02, 13.56], [6.67, 9.36, 16.6], [4.81, 8.99, 14.63], [7.08, 10.49, 11.69], [11.94, 8.63, 8.91], [1.65, 6.23, 10.61], [8.77, 3.73, 9.61], [9.6, 10.6, 17.17], [12.94, 8.0, 16.8], [8.56, 2.25, 13.78], [11.49, 2.58, 16.11], [13.14, 5.17, 16.14], [10.49, 8.97, 11.22], [11.93, 10.3, 16.04], [3.12, 1.14, 18.78], [6.03, 11.14, 8.93], [13.09, 5.04, 8.48], [11.73, 10.54, 18.71], [6.14, 6.3, 7.89], [13.04, 10.57, 10.92], [11.28, 7.41, 18.91], [8.13, 2.85, 16.88], [9.37, 10.65, 12.88], [8.11, 9.19, 9.85], [4.1, 6.07, 10.2], [0.14, 10.85, 7.71], [2.97, 6.6, 17.1], [9.86, 11.21, 9.71], [2.28, 2.08, 16.47], [11.93, 9.49, 13.7], [7.99, 6.22, 14.11], [9.0, 4.57, 18.94], [11.43, 6.18, 14.15], [8.49, 7.03, 7.32], [5.82, 6.65, 7.05], [0.37, 0.35, 7.54], [2.83, 5.72, 7.15], [12.68, 10.41, 18.9], [2.72, 5.28, 19.23], [4.11, 8.91, 19.17], [8.48, 4.0, 19.51]]}, "run_times": ["r²SCAN relaxation (210 atoms): 117 s on 16 vCPUs (AMD EPYC).", "r²SCAN single point with a search for lower states in the DFT code (210 atoms): 329 s on 32 vCPUs (AMD EPYC).", "HSE06 relaxation (210 atoms): 37 s on one H200.", "HSE06 single point with a search for lower states in the DFT code (210 atoms): 66 s on one H200.", "HISS single point with a search for lower states in the DFT code (210 atoms): 122 s on one H200.", "TASK single point with a search for lower states in the DFT code (210 atoms): 364 s on 32 vCPUs (AMD EPYC)."]}